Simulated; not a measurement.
{"property": "segregation of a dopant, solute or vacancy to a planar fault", "host": "Ir", "host_structure": "fcc", "fault": "top of the slip by 1/6[1 1 -2] on (1 1 1)", "guest": "a vacancy of Ir", "series": ["Guests on sites of Ir at the top of the slip by 1/6[1 1 -2] on (1 1 1) in fcc Ir"], "definition": "A segregation energy is that of the cell with the guest at a site, less that with it at the reference, 10.0 Å from the fault's middle. A negative one means that the fault binds the guest. The crystal has slipped by 0.58 of the vector, where its energy is highest, so a negative one lowers the barrier to slip.", "method": "r²SCAN, with plane waves and PAW, in a fixed periodic cell of 120 sites, in which the faults lie 22 Å apart and the guest 9.4 Å from its images. The learned potential PET-MAD, which knows no charge, relaxed 15 starts, with the guest or its neighbours pushed off each site. r²SCAN relaxed every atom, from each ideal site, keeping each start's symmetry, with each atomic plane's centre held sideways. The plane waves faded out smoothly about a cutoff of 570 eV, with Gaussian smearing of 0.2 eV, and energies are taken to zero width. It was relaxed on 4×4×1 k-points, and its energy is on 7×7×2. The DFT code's search for lower electronic states ran on each final structure, on the coarser mesh, and included magnetic ones. PBEsol and RPBE repeated the main sites as single points on r²SCAN's structures, at 330 and 330 eV. The structures were scaled by 0.996 for PBEsol and 1.011 for RPBE, which brings the pure host to that functional's own volume. There is no spin–orbit coupling, and no vibration or temperature. Neighbours are listed out to 3.32 Å, or to 1.22 times the nearest one's distance if that is more.", "known_errors": "These segregation energies haven't been checked against measurements. Wider or longer cells, or denser k-meshes, moved the energies of ten substitutional solutes in nonmagnetic elemental metals by 0.005 eV (5%) on average, and at most by 0.02. Larger cells weren't tried in compounds. A search with three times the starts and no symmetry changed one of 13 cases drawn at random, none of them an interstitial, by over 0.01 eV. That was Ni in TiN, by 0.06, which can leave its site in several directions. A metal's expansion is an estimate, corrected by the finer mesh's stress and a guessed stiffness, and can differ by 0.05 Å from its relaxed structure's.", "segregation_energy_on_the_site_nearest_the_fault's_middle_eV": {"r2SCAN": -0.129, "PBEsol": -0.145, "RPBE": -0.128}, "agreement": "The methods agree on the sign. They span 0.017, or 13% of their mean size.", "sites": [{"height_ang": -1.16, "segregation_energy_eV": {"r2SCAN": -0.129, "PBEsol": -0.145, "RPBE": -0.128}, "r2SCAN": {"without_the_guest": {"neighbours_ang": "2 Ir at 2.695, 3 Ir at 2.707, 6 Ir at 2.719, 1 Ir at 3.220", "bader_charge_e": -0.02}, "neighbours_ang": "4 Ir at 2.655, 2 Ir at 2.660, 2 Ir at 2.668, 1 Ir at 2.689, 2 Ir at 2.716, 1 Ir at 3.178", "segregation_on_the_coarser_mesh_eV": -0.093}}, {"height_ang": -3.37, "segregation_energy_eV": {"r2SCAN": -0.078, "PBEsol": -0.053, "RPBE": -0.059}, "r2SCAN": {"without_the_guest": {"neighbours_ang": "3 Ir at 2.707, 9 Ir at 2.718", "bader_charge_e": 0.02}, "neighbours_ang": "1 Ir at 2.640, 2 Ir at 2.648, 6 Ir at 2.667, 3 Ir at 2.681", "segregation_on_the_coarser_mesh_eV": -0.073}}, {"height_ang": -5.58, "segregation_energy_eV": {"r2SCAN": 0.058}, "r2SCAN": {"without_the_guest": {"neighbours_ang": "12 Ir at 2.718", "bader_charge_e": 0.0}, "neighbours_ang": "6 Ir at 2.671, 2 Ir at 2.675, 2 Ir at 2.681, 2 Ir at 2.686", "segregation_on_the_coarser_mesh_eV": 0.069}}, {"height_ang": -7.8, "segregation_energy_eV": {"r2SCAN": 0.018}, "r2SCAN": {"without_the_guest": {"neighbours_ang": "12 Ir at 2.719", "bader_charge_e": 0.0}, "neighbours_ang": "6 Ir at 2.671, 4 Ir at 2.682, 2 Ir at 2.686", "segregation_on_the_coarser_mesh_eV": 0.02}}, {"height_ang": -10.02, "role": "the reference", "stands_at_eV": 0.0, "r2SCAN": {"without_the_guest": {"neighbours_ang": "12 Ir at 2.719", "bader_charge_e": 0.0}, "neighbours_ang": "6 Ir at 2.670, 6 Ir at 2.682"}}], "relaxation_volume_at_the_reference_from_the_cell's_pressure_r2SCAN_ang3": -5.3, "clean_fault_r2SCAN": {"energy_mJ_per_m2": 730, "expansion_along_the_normal_ang": 0.07, "volume_for_each_site_ang3": 14.26}, "perfect_crystal_r2SCAN": {"space_group": "Fm-3m (225)", "unstrained_cell_to_which_the_indices_refer": {"a_ang": 3.845, "b_ang": 3.845, "c_ang": 3.845, "alpha": 90.0, "beta": 90.0, "gamma": 90.0}, "bulk_modulus_at_fixed_shape_and_sites_GPa": 377}, "structures_r2SCAN": {"about": "The atoms are those nearest the guest, in Å from it, with z along the fault's normal.", "cell_ang": [[8.157, -4.709, 0.0], [0.0, 9.419, 0.0], [-0.571, 1.24, 22.269]], "at_a_height_of_-1.16_ang": ["Ir -0.002 1.540 -2.160", "Ir 1.333 -0.771 -2.161", "Ir 0.788 -1.105 2.282", "Ir -0.562 1.237 2.283", "Ir -1.326 -2.305 -0.004", "Ir -2.662 0.004 -0.006", "Ir 1.325 2.315 0.016", "Ir 2.669 -0.009 0.016", "Ir -1.343 -0.775 -2.197", "Ir -1.366 2.346 -0.013", "Ir 1.350 -2.357 -0.014", "Ir -1.912 -1.103 2.287", "Ir 2.130 1.229 2.302", "Ir 2.695 1.557 -2.172", "Ir 0.003 -3.120 -2.185", "Ir -2.699 1.563 -2.185", "Ir -0.570 -3.465 2.308", "Ir -3.286 1.240 2.306", "Ir 3.502 -1.115 2.315", "Ir 0.787 3.592 2.313", "Ir -0.571 -0.330 4.495", "Ir 1.360 0.784 -4.411", "Ir -1.359 0.785 -4.413", "Ir 0.000 -1.568 -4.414", "Ir -2.718 -3.129 -2.187", "Ir -1.931 3.592 2.315", "Ir 4.073 -0.787 -2.188", "Ir 2.147 -3.470 2.314", "Ir 2.723 -3.137 -2.196", "Ir -1.354 3.928 -2.195"], "at_the_reference": ["Ir 1.334 2.311 -0.001", "Ir -1.335 -2.311 0.000", "Ir 2.670 0.000 -0.001", "Ir 1.336 -2.313 0.001", "Ir -2.671 0.000 0.001", "Ir -1.336 2.313 0.000", "Ir -0.001 -1.547 2.190", "Ir 0.000 1.546 -2.190", "Ir 1.340 -0.772 -2.191", "Ir 1.341 0.774 2.191", "Ir -1.341 0.773 2.192", "Ir -1.340 -0.775 -2.191", "Ir 2.703 1.561 -2.200", "Ir -2.702 1.561 -2.200", "Ir -2.703 -1.562 2.200", "Ir 0.000 -3.122 -2.199", "Ir 2.702 -1.561 2.200", "Ir 0.000 3.122 2.199", "Ir 1.357 0.783 -4.433", "Ir 0.000 -1.566 -4.434", "Ir -1.358 0.784 -4.434", "Ir 0.000 1.567 4.435", "Ir 4.076 -0.791 -2.211", "Ir -1.357 -0.783 4.435", "Ir 1.358 -0.784 4.435", "Ir -4.076 0.791 2.210", "Ir 2.723 3.135 2.212", "Ir -2.723 -3.135 -2.213", "Ir -1.354 3.926 -2.211", "Ir 2.722 -3.136 -2.212"]}, "run_times": ["r²SCAN relaxation of the perfect crystal, in the DFT code (1 atoms): 14 s on 8 vCPUs (AMD EPYC).", "r²SCAN single points of the perfect crystal, in the DFT code (10 atoms): 239 s on 8 vCPUs (AMD EPYC).", "r²SCAN relaxations and single points along a slip, in the DFT code, 2 runs (10 atoms): 245 to 1,993 s each on 16 vCPUs (AMD EPYC).", "a search of a guest's sites and forms on the learned potential PET-MAD (120 atoms): 34 s on 16 vCPUs (Intel Xeon).", "r²SCAN runs of the wide cell without a guest, in the DFT code, 2 runs (120 atoms): 198 to 1,418 s each on 16 vCPUs (AMD EPYC).", "r²SCAN relaxation and single point of a guest at one site, in the DFT code, 5 runs (119 atoms): 1,772 to 4,363 s each on 32 vCPUs (AMD EPYC, Intel Xeon).", "PBEsol search for the perfect crystal's volume, in the DFT code (1 atoms): 5 s on 8 vCPUs (AMD EPYC).", "PBEsol single points on r²SCAN's structures, in the DFT code, 3 runs (119 atoms): 705 to 1,856 s each on 16 vCPUs (AMD EPYC, Intel Xeon).", "RPBE search for the perfect crystal's volume, in the DFT code (1 atoms): 4 s on 8 vCPUs (AMD EPYC).", "RPBE single points on r²SCAN's structures, in the DFT code, 3 runs (119 atoms): 1,071 to 1,666 s each on 16 vCPUs (Intel Xeon)."]}